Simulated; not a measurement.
{"material": "Fd-3m YPt₂(100) on P4/nmm WO₃(001)", "family": "metals on semiconductors and insulators", "design": {"substrate": "WO3", "film": "YPt2", "fit": 1}, "method": "One abrupt interface between two stoichiometric slabs in vacuum, at 0 K, with the film strained to the substrate. Indices are on the axes of each space group's standard setting. Each crystal was relaxed beforehand in r²SCAN+rVV10 in VASP. The learned potential PET-MAD ranked its faces and endings, and with D3 chose the arrangement, and but for magnetic metals and some other magnets set the film's thinning and inner displacements and each slab's far face, which DFT holds as they are. r²SCAN+rVV10 in our DFT code (PAW, 480 eV, dipole correction) relaxed up to 6 Å on each side of the interface, and the same atoms of each slab alone, for up to three pairs of endings. The values are those of the pair with the highest work of separation less the cost of its two cuts, which is the potential's less what the bare slabs gain in DFT. Band edges are those of the unstrained bulk crystals in HSE06, plus any spin–orbit shift from r²SCAN in VASP, lined up by the atoms' potentials in each slab's middle, and followed to the interface along any field there.", "check_against_measurements": {"summary": "The barriers were compared with published measurements on 249 pairs, whatever face was measured and with a pair's two barriers related by its measured gap, and were 0.45 eV off for electrons and 0.53 for holes (root mean square), with the largest misses on wide gaps. Their differences between two substrates under one metal beat predicting none, though for electrons only narrowly without the gaps of over 5 eV, but those between two metals on one substrate didn't: they were 0.44 eV off against 0.38, though 70% of those measured at 0.2 eV or more had the right sign. The works were compared with those of 62 pairs, mostly from liquid drops on ceramics or glass and then raised by 28% (the median by which the solid metals' calculated surface energies exceed their liquids' measured surface tensions), and were 0.76 J/m² too high on average, most of all on nitrides, SiC and diamond, and their differences were worse than predicting none (1.04 against 0.54 J/m²). The dipole is unchecked. Where two metals' barriers were calculated to differ by 0.65 eV or more, the measured difference was typically a third of that, so a ranking of metals is the calculation's, and may not hold in real contacts. The 25 electron barriers that were calculated at 0.6 eV or less, with 1.5 eV or more for holes, were 0.5 eV too low on average. About a fifth of the library was added after this comparison: most of its magnets, ordered alloys and semimetals, every crystal of over 24 atoms, and those with Pr, Nd or a noble gas. Eleven electron barriers with those metals, seven of them Cr's, were then 0.77 eV off, or 0.43 without Cr on BN, which was 2.2 eV too low. Three more were stopped unfinished.", "properties": {"electron barrier": {"bar": "missed, with an error in a change of substrate of 0.63 eV, against a bar of 0.40 and 1.31 for predicting no change", "least_change_taken_as_resolved": "0.65 eV"}, "hole barrier": {"bar": "missed, with an error in a change of substrate of 0.80 eV, against a bar of 0.40 and 1.71 for predicting no change", "least_change_taken_as_resolved": "0.8 eV"}}, "failed": {"a barrier's change between two metals on one substrate": "an error of 0.44 eV, against a bar of 0.40 and 0.38 for predicting no change", "work of separation": "an error in a change of 1.04 J/m², against a bar of 0.45 and 0.54 for predicting no change"}}, "known_limit": "Against measurements of liquid metals on crystals with a gap, this method's works of separation did worse than predicting no change. They are those of ideal, clean faces, and can be many times the measured ones, above all on diamond, SiC and nitrides.", "warnings": ["Nothing tests how far the two crystals would react in time, or whether this interface could be grown. Other faces, endings or oxygen contents can give very different values."], "caution": "Some of these results are doubtful; see the notes after them.", "substrate": {"formula": "WO3", "space_group": "P4/nmm", "lattice_lengths_A": [5.302, 5.302, 3.92], "face": "(001)", "cells_in_the_ending": 1, "outer_planes_before_relaxing": "O, WO₄ at 2.0 Å, W at 2.3 Å (the cut goes through a plane of O₂, and leaves it partly filled, with O)", "on_the_relaxed_bare_face": "each element's outermost atom lies at a depth of 0.0 Å for O and 1.7 Å for W", "hse06_gap_eV": 1.66, "r2scan_rvv10_gap_without_spin_orbit_coupling_eV": 0.94, "spin_orbit_coupling_included": true, "bare_ionisation_energy_eV": 8.54, "bare_electron_affinity_eV": 6.88}, "film": {"formula": "YPt2", "space_group": "Fd-3m", "lattice_lengths_A": [7.633, 7.633, 7.633], "face": "(100)", "cells_in_the_ending": 1, "outer_planes_before_relaxing": "Y, Pt₂ at 1.0 Å, Y at 1.9 Å, Pt₂ at 2.9 Å", "on_the_relaxed_bare_face": "each element's outermost atom lies at a depth of 0.0 Å for Y and 0.8 Å for Pt", "note": "The lattice lengths are the unstrained crystal's, and the bare levels the strained film's.", "bare_work_function_eV": 3.17}, "fit": "1 cell of YPt₂(100) on 1 of WO₃(001), with [01-1] along [100], in 28.1 Å² and 69 atoms; the film is strained by −1.8% and −1.8% in the plane and +2.1% along its normal", "values": {"electron_barrier_eV": -0.72, "hole_barrier_eV": 2.38, "work_of_separation_J_per_m2": 2.92, "shortest_distance_across_A": 2.18, "interface_dipole_eV": -2.99}, "standard_errors": {"electron_barrier_eV": 0.72, "hole_barrier_eV": 0.72, "interface_dipole_eV": 0.72}, "definitions": {"electron_barrier_eV": "The substrate's conduction edge less the Fermi level.", "hole_barrier_eV": "The Fermi level less the substrate's valence edge.", "work_of_separation_J_per_m2": "The energy to part the interface into two relaxed slabs, with the film still strained.", "shortest_distance_across_A": "The shortest distance between an atom of the substrate and one of the film.", "interface_dipole_eV": "How far joining raises the film's levels against the substrate's, from where a common vacuum level puts them.", "standard_errors": "Rough allowances for tied endings, a field in a slab, charge in r²SCAN's bands or a semimetal's gap on the k-mesh. They aren't statistical, and leave out the method's own error."}, "search": ["the learned potential PET-MAD, with D3's dispersion, relaxed 30 placings of 3 pairs of endings, and has a work of separation of 3.08 J/m² for this one", "WO₃ ends, before relaxing and in one cell of its face, in O, WO₄ at 2.0 Å, W at 2.3 Å (the cut goes through a plane of O₂, and leaves it partly filled, with O)", "YPt₂ ends, before relaxing and in one cell of its face, in Y, Pt₂ at 1.0 Å, Y at 1.9 Å, Pt₂ at 2.9 Å"], "other_endings": ["in the same DFT with YPt₂ ending in Pt, Y at 1.0 Å, Pt₂ at 1.9 Å, Y at 2.9 Å (the cut goes through a plane of Pt₂, and leaves it partly filled, with Pt), which ranks 1.00 J/m² behind: electron barrier −0.73 eV, hole barrier 2.39 eV, dipole −2.23 eV and work of separation 1.85 J/m², with a bare work function of 3.92 eV for YPt₂ and Y–O nearest across (its joined cell's furthest atom, of Y, moved 1.36 Å; less sure, for charge in r²SCAN's own bands, a negative barrier and a rearranged joined cell)", "in the same DFT with YPt₂ ending in Pt₂, Y at 1.0 Å, Pt₂ at 1.9 Å, Y at 2.9 Å, which ranks 1.07 J/m² behind: electron barrier −0.83 eV, hole barrier 2.49 eV, dipole −1.57 eV and work of separation 1.83 J/m², with a bare work function of 4.48 eV for YPt₂ and Y–O nearest across (its joined cell's furthest atom, of Y, moved 1.54 Å; less sure, for charge in r²SCAN's own bands, a negative barrier, a rearranged joined cell and the start of a reaction or of mixing)"], "bonding": "shortest distance across 2.18 Å (Y–O, the film's atom first); contacts within 1.17 times their covalent radii and 0.7 Å of both atoms' shortest: Y–O 17.8 per nm² at 2.18–2.52 Å, Pt–W 3.6 per nm² at 3.06 Å", "structure": {"cell_A": [[5.302, 0.0, 0.0], [0.0, 5.302, 0.0], [0.0, 0.0, 50.4]], "symbols": "O W O O O O W O O W O O O O W O O W O O O O W O O W O O O O W O O W O O O O W O O W O O O O W O Pt Pt Y Pt Pt Y Pt Pt Y Pt Pt Y Pt Pt Y Pt Pt Y Pt Pt Y", "substrate_atoms": 48, "positions_from_the_learned_potential_A": [[5.3, 2.65, 7.09], [0.01, 2.65, 8.77], [3.95, 1.3, 9.05], [1.35, 1.3, 9.05], [1.35, 4.01, 9.04], [3.94, 4.0, 9.04], [2.66, 0.0, 9.46], [5.3, 2.66, 11.09], [2.65, 5.3, 11.18], [0.0, 2.65, 12.85], [3.98, 1.33, 13.11], [1.33, 1.33, 13.11], [1.33, 3.98, 13.11], [3.98, 3.98, 13.11], [2.65, 0.0, 13.36], [0.0, 2.65, 15.02], [2.65, 0.0, 15.12], [0.0, 2.65, 16.77], [3.98, 1.33, 17.03], [1.33, 1.33, 17.03], [1.33, 3.98, 17.03], [3.98, 3.98, 17.03], [2.65, 0.0, 17.28], [0.0, 2.65, 18.94], [2.65, 0.0, 19.04], [0.0, 2.65, 20.69], [3.98, 1.33, 20.95], [1.33, 1.33, 20.95], [1.33, 3.98, 20.95], [3.98, 3.98, 20.95], [2.65, 0.0, 21.2], [0.0, 2.65, 22.86], [2.65, 0.0, 22.96], [0.0, 2.65, 24.61], [3.98, 1.33, 24.87], [1.33, 1.33, 24.87], [1.33, 3.98, 24.87], [3.98, 3.98, 24.87], [2.65, 0.0, 24.96], [5.28, 2.59, 26.81], [2.69, 0.03, 26.87], [0.02, 2.64, 28.54], [4.26, 1.07, 28.95], [1.48, 1.48, 28.9], [1.11, 4.17, 28.8], [3.83, 3.78, 28.82], [2.71, 5.27, 28.73], [2.56, 5.24, 30.7], [4.27, 5.29, 43.31], [1.73, 5.28, 43.3], [3.0, 2.63, 42.78], [0.34, 1.29, 41.43], [0.33, 3.96, 41.45], [3.0, 5.28, 40.62], [1.68, 2.64, 39.57], [4.33, 2.63, 39.54], [0.35, 5.28, 38.6], [2.99, 3.96, 37.64], [2.99, 1.31, 37.64], [0.34, 2.63, 36.67], [4.32, 5.28, 35.71], [1.65, 0.0, 35.7], [3.01, 2.58, 34.81], [0.28, 1.15, 33.6], [0.34, 3.78, 33.88], [2.98, 5.22, 32.82], [2.13, 2.58, 32.14], [4.67, 2.72, 31.63], [0.3, 0.08, 30.59]], "relaxed_positions_A": [[5.3, 2.65, 7.09], [0.01, 2.65, 8.77], [3.95, 1.3, 9.05], [1.35, 1.3, 9.05], [1.35, 4.01, 9.04], [3.94, 4.0, 9.04], [2.66, 0.0, 9.46], [5.3, 2.66, 11.09], [2.65, 5.3, 11.18], [0.0, 2.65, 12.85], [3.98, 1.33, 13.11], [1.33, 1.33, 13.11], [1.33, 3.98, 13.11], [3.98, 3.98, 13.11], [2.65, 0.0, 13.36], [0.0, 2.65, 15.02], [2.65, 0.0, 15.12], [0.0, 2.65, 16.77], [3.98, 1.33, 17.03], [1.33, 1.33, 17.03], [1.33, 3.98, 17.03], [3.98, 3.98, 17.03], [2.65, 0.0, 17.28], [0.0, 2.65, 18.94], [2.65, 0.0, 19.04], [0.0, 2.65, 20.69], [3.98, 1.33, 20.95], [1.33, 1.33, 20.95], [1.33, 3.98, 20.95], [3.98, 3.98, 20.95], [2.65, 0.0, 21.2], [0.0, 2.65, 22.86], [2.65, 0.0, 22.96], [0.0, 2.65, 24.61], [3.98, 1.33, 24.87], [1.33, 1.33, 24.87], [1.33, 3.98, 24.87], [3.98, 3.98, 24.87], [2.65, 0.01, 24.99], [5.29, 2.6, 26.82], [2.66, 0.04, 26.87], [0.03, 2.63, 28.57], [4.27, 1.04, 28.88], [1.51, 1.5, 28.93], [1.1, 4.18, 28.8], [3.8, 3.75, 28.76], [2.72, 5.26, 28.74], [2.6, 5.23, 30.69], [4.34, 5.26, 43.32], [1.8, 5.25, 43.3], [3.08, 2.61, 42.79], [0.41, 1.26, 41.44], [0.41, 3.93, 41.45], [3.07, 5.25, 40.63], [1.76, 2.61, 39.57], [4.4, 2.6, 39.55], [0.42, 5.25, 38.61], [3.06, 3.93, 37.65], [3.06, 1.28, 37.65], [0.41, 2.6, 36.67], [4.42, 5.27, 35.71], [1.75, -0.03, 35.67], [3.08, 2.55, 34.8], [0.35, 1.11, 33.57], [0.39, 3.72, 33.88], [3.03, 5.18, 32.83], [2.25, 2.56, 32.11], [4.8, 2.7, 31.58], [0.29, 0.08, 30.6]], "largest_force_eV_per_A": 0.076}, "notes_on_the_results": {"warnings": ["Alone, the slab of WO₃ carries a field, by which its bare levels were moved 0.13 eV.", "WO₃'s bare levels, and so the dipole, are those of its partly filled plane, and may be far from a real surface's. So may the line-up, where the crystals hardly bond.", "The Fermi level has reached r²SCAN's own conduction band, whose carriers hold it back, so the barriers are less sure. The edges are read just behind the relaxed atoms.", "A negative barrier's size isn't reliable, since the edges were corrected after the charge had settled, and the k-mesh misses the band's extremum. It means that there is little or no barrier, and that the other is about the gap."]}, "run_times": ["structure search with the learned potential PET-MAD and D3 (69 atoms): 176 s on 16 vCPUs (Intel Xeon).", "r²SCAN+rVV10 potentials and edges of a bulk crystal in our DFT code (8 atoms): 8 s on 16 vCPUs (Intel Xeon).", "HSE06 band edges of a bulk crystal in our DFT code (8 atoms): 5 s on 16 vCPUs (AMD EPYC).", "r²SCAN+rVV10 relaxation of a slab in our DFT code, 7 runs (21 to 69 atoms): 67 to 814 s each on 16 vCPUs (AMD EPYC, Intel Xeon).", "r²SCAN+rVV10 single point of a slab in our DFT code, 7 runs (21 to 69 atoms): 27 to 144 s each on 16 vCPUs (AMD EPYC, Intel Xeon)."]}